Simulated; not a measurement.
{"series": "Thermal ALD from Ir(acac)3 and O2", "what_changes": "the film or its face", "about": "These values are gathered from the members' own records, and the series may have further members that aren't given here. A pair of members is compared in the methods that have both. The methods disagree on it if two put it in opposite orders, each by more than any stated margin, and it's otherwise too close to tell if one is within that margin. Signs are counted likewise. A percentage is null where the mean size is within the margin. Agreement between methods doesn't show that they're right.", "quantities": [{"quantity": "the lowest temperature at which the film grows, limited or not, in K", "methods_and_checks": ["Our own mean-field simulations of thermal ALD on one face of the film, every 25 °C from 50 to 650 °C, with rate constants from plane-wave DFT: rev-vdW-DF2's structures and vibrations, and each functional's single points. Doses are 10 Pa of the precursor for 2 s and 100 Pa of each co-reactant for 10 s. optB88-vdW is close kin to rev-vdW-DF2, and RPBE has no dispersion, which can give a molecule a false barrier to landing. The model has only the film's own surface and buries free carbon only where a quantity says so, so it can miss the decomposition that ends a real window. It assumes that by-products never return, so that an uphill cycle can run, that a dose of Si or B limits itself, and that just one layer of a compound film can react in a cycle, and mixes freely. It also assumes that H and a co-reactant's own species don't crowd the precursor's, though in DFT's layers they do. Many windows rest on that, so a note gives rev-vdW-DF2's value with shared crowding where it differs. Each cycle has its own list of steps, whose choice can change a carbon-bearing precursor's growth hundreds of times, and decide whether there is any. A full layer can jam, since a step's products need their whole size in it, which can give a false lack of growth. Growth can be very sensitive to those sizes: making one residue 7% smaller cut one cycle's a hundredfold, and giving fragments that differ only in H their own sizes, in place of one, moved some onsets by over 200 K, in several functionals alike. Growth counts as the film's where it's near its composition, the precursor doesn't go on depositing with its residues, and no one foreign solid stays favoured, with over one atom a nm² of its foreign elements on the face, through all the doses (in unlimited growth, the precursor's) of the last cycle, or of most of the last ones where they swing. One usually is after some dose, so a real film may be impure. Growth doesn't count as self-limited where a longer dose of the precursor, or of a co-reactant with Al or Zn, was found to raise the deposit steeply, to several layers. All four functionals put every checked deposition from a halide, a carbonyl or RuO4 too far uphill, by about half of its enthalpy's mean size, so a lack of growth, or etching, may be false even where they agree. This model missed our pass mark against published processes (70% of each outcome right, and temperatures within 50 K, better than guessing their median and 75% in order). So did an earlier version, whose cases guided its changes. It ran at its own doses, on flat faces, and is fitted to no case, but wasn't built blind to any. Growth counted, self-limited or not, at any temperature that the paper tried, unless one foreign solid stayed favoured. The figures are rev-vdW-DF2's. Its new cases are too few for a pass. Of 6 processes that grew the metal, it grew it in 3, but all of those are just old cases with one more dose. In 6 that grew an oxide or a nitride, it grew no metal, but nothing else either. For 7 precursors, its temperatures of decomposition were a mean 219 K from the published ones (42% of the absolute temperature; +162 K with its sign), or 120 K (23%; +40 K) if their carbon can become graphite, against 85 K for guessing their median. Many of the published ones are only upper bounds, and one is disputed. On the old cases, which are no test of the changes, it grew the metal in 19 of the 24 that did (RPBE in 4, and rev-vdW-DF2 in 2 if every adsorbate crowds every other), and wrongly in 3 of the 11 that didn't. It was off by 78 K (16%; +58 K) in 18 lowest reported temperatures of growth, against 47 K for guessing, and by 267 K (50%; +255 K) in 8 of decomposition, or 126 K (24%; +37 K) with graphite, against 86 K. Temperatures outside 50 to 650 °C count as those ends, and without graphite 9 of the 15 precursors didn't decompose below 650 °C. Most of the processes that grew the metal burn the ligands of Ru, Rh or Ir, and none confirms the model's growth from a chloride, or of a silicide or an aluminide. The model also missed our pass mark on published processes for Co, Cu, Ni, Pt, W and four nitrides, with no silicide or aluminide among them. They were listed beforehand, but the model was then changed after runs on closely related cycles, and a few weren't calculated. In rev-vdW-DF2 it grew the metal in 13 of 15 that did (7 if every adsorbate crowds every other, and 4 in RPBE), though two of those were only a Cu precursor's own decomposition. The count stayed at 13 until more of nitrogen's steps were added, which made it 14, but that came after these results had been seen, so the gain is no test. It grew the metal in just 2 of 12 more that had been set aside as poorer tests. It grew a conducting nitride in 2 of 10 that did, and only from 450 °C. Of 28 that gave an oxide, another nitride or nothing, it wrongly grew the conductor in 11 (4 with that crowding), and nothing in 14. With O₂ or O₃ as the only co-reactant, all 12 processes of Co, Cu, Ni and W really gave oxides, but it gave the metal in 7. It was off by a mean 122 K (23% of the absolute temperature; +89 K with its sign) in 11 lowest reported temperatures of growth, most of all on the nitrides, against 79 K for guessing their median. In 11 temperatures of decomposition, many only bounds and none on Cu or Ni, it was off by 264 K (51%; +264 K), or 135 K (26%; +84 K) with graphite, against 66 K. Those figures count as 650 °C the 2 that didn't grow below that, and the 7 that didn't decompose (1 with graphite)."], "members": [{"member": "Ir(100)", "note": "None up to 923 K in RPBE. With shared crowding, none. At 225 °C rev-vdW-DF2 favours solid C after Ir(acac)3, by 0.59 eV an atom; and IrO2 after O2, by 0.49 eV an atom. The model keeps such atoms on top, for another dose to remove, so a real film may be less pure, or that solid. The precursor's carbon has no sink in the model's main runs, so any that stays shuts the face, and limits the growth by assumption. A lack of deposition by the precursor alone, or a window's upper end, is therefore no sign that it's stable. In the other limit, if its carbon can also become graphite with no barrier, which may be too easy, the precursor alone first goes on depositing at 250 °C in rev-vdW-DF2. Only bare C atoms and chains become graphite, so any other fragments can jam the face, and delay that by over 100 K. IrO2 or IrO3 leaves as fast as its vapour pressure in the model allows at 325 to 650 °C in rev-vdW-DF2; 500 to 650 °C in r²SCAN+rVV10; 350 to 650 °C in optB88-vdW. That rate is an upper bound, and the pressure can be several powers of ten off, so any etching, onset or end of growth there is unsure. Up to 400 °C the film is etched as IrO3 in only some functionals (375 to 400 °C in rev-vdW-DF2; 400 °C in optB88-vdW; 50 to 400 °C in RPBE), so that may be their error. At 50 °C that gas's vapour pressure is about 1e-21 Pa in rev-vdW-DF2, 1e-30 Pa in r²SCAN+rVV10, 1e-22 Pa in optB88-vdW and 1e2 Pa in RPBE. Near or below the simulated amounts of C*, DFT's layers rebuild the face or react, so their saturation is unsure, and a real face may go on reacting.", "rev-vdW-DF2": 348.0, "r²SCAN+rVV10": 398.0, "optB88-vdW": 348.0}, {"member": "Ir(111)", "note": "None up to 923 K in RPBE. With shared crowding, none. The cycles already deposit from 423 K in rev-vdW-DF2 (solid C), 423 K in r²SCAN+rVV10 (solid C) and 473 K in optB88-vdW (solid C), and only the favouring of that solid keeps this from counting. How much of it would form wasn't calculated. At 275 °C rev-vdW-DF2 favours solid C after Ir(acac)3, by 0.81 eV an atom; and IrO2 after O2, by 0.44 eV an atom. The model keeps such atoms on top, for another dose to remove, so a real film may be less pure, or that solid. The precursor's carbon has no sink in the model's main runs, so any that stays shuts the face, and limits the growth by assumption. A lack of deposition by the precursor alone, or a window's upper end, is therefore no sign that it's stable. In the other limit, if its carbon can also become graphite with no barrier, which may be too easy, the precursor alone first goes on depositing at 225 °C in rev-vdW-DF2. Only bare C atoms and chains become graphite, so any other fragments can jam the face, and delay that by over 100 K. IrO2 or IrO3 leaves as fast as its vapour pressure in the model allows at 325 to 650 °C in rev-vdW-DF2; 500 to 650 °C in r²SCAN+rVV10; 325 to 650 °C in optB88-vdW. That rate is an upper bound, and the pressure can be several powers of ten off, so any etching, onset or end of growth there is unsure. Up to 400 °C the film is etched as IrO3 in only some functionals (375 to 400 °C in rev-vdW-DF2; 400 °C in optB88-vdW; 50 to 400 °C in RPBE), so that may be their error. At 50 °C that gas's vapour pressure is about 1e-21 Pa in rev-vdW-DF2, 1e-30 Pa in r²SCAN+rVV10, 1e-22 Pa in optB88-vdW and 1e2 Pa in RPBE.", "rev-vdW-DF2": 473.0, "r²SCAN+rVV10": 523.0, "optB88-vdW": 523.0}, {"member": "Ir(211)", "note": "None up to 923 K in RPBE. With shared crowding, none. The cycles already deposit from 448 K in rev-vdW-DF2 (solid IrO2) and 448 K in r²SCAN+rVV10 (solid C), and only the favouring of that solid keeps this from counting. How much of it would form wasn't calculated. At 275 °C rev-vdW-DF2 favours solid C after Ir(acac)3, by 0.66 eV an atom; and IrO2 after O2, by 0.44 eV an atom. The model keeps such atoms on top, for another dose to remove, so a real film may be less pure, or that solid. In the model all sites are alike, and each fragment and top has the best place that was found, so on this face every site can act as the step's edge, and the terraces have no paths of their own. The precursor's carbon has no sink in the model's main runs, so any that stays shuts the face, and limits the growth by assumption. A lack of deposition by the precursor alone, or a window's upper end, is therefore no sign that it's stable. In the other limit, if its carbon can also become graphite with no barrier, which may be too easy, the precursor alone first goes on depositing at 250 °C in rev-vdW-DF2. Only bare C atoms and chains become graphite, so any other fragments can jam the face, and delay that by over 100 K. IrO2 or IrO3 leaves as fast as its vapour pressure in the model allows at 325 to 650 °C in rev-vdW-DF2; 500 to 650 °C in r²SCAN+rVV10; 325 to 650 °C in optB88-vdW. That rate is an upper bound, and the pressure can be several powers of ten off, so any etching, onset or end of growth there is unsure. Up to 400 °C the film is etched as IrO3 in only some functionals (375 to 400 °C in rev-vdW-DF2; 400 °C in optB88-vdW; 100 to 400 °C in RPBE), so that may be their error. At 100 °C that gas's vapour pressure is about 1e-16 Pa in rev-vdW-DF2, 1e-25 Pa in r²SCAN+rVV10, 1e-17 Pa in optB88-vdW and 1e3 Pa in RPBE. In rev-vdW-DF2 at 125 to 475 °C the cycles leave over 1.5 units of adsorbed oxide on each nm². It's crowded by its footprint, a rough rule on which the growth can depend strongly.", "rev-vdW-DF2": 473.0, "r²SCAN+rVV10": 473.0, "optB88-vdW": 498.0}], "agreement": {"margin": 25.0, "all methods": {"on_each_member's_sign": {"agree": 3, "disagree": 0}, "on_each_pair's_order": {"agree": 2, "disagree": 0, "too_close_to_tell": 1}}, "r²SCAN+rVV10 against rev-vdW-DF2": {"on_each_member's_sign": {"agree": 3, "disagree": 0}, "on_each_pair's_order": {"agree": 2, "disagree": 0, "too_close_to_tell": 1}, "mean_difference": 33.3, "mean_absolute_difference_as_percent_of_the_mean_size": 7.7, "mean_absolute_difference_in_changes_between_members_as_percent_of_their_mean_size": 40.0}, "optB88-vdW against rev-vdW-DF2": {"on_each_member's_sign": {"agree": 3, "disagree": 0}, "on_each_pair's_order": {"agree": 2, "disagree": 0, "too_close_to_tell": 1}, "mean_difference": 25.0, "mean_absolute_difference_as_percent_of_the_mean_size": 5.8, "mean_absolute_difference_in_changes_between_members_as_percent_of_their_mean_size": 40.0}}}, {"quantity": "the lowest temperature at which one dose of the precursor by itself leaves a C atom a nm² in broken ligands, in K", "methods_and_checks": ["Our own mean-field simulations of thermal ALD on one face of the film, every 25 °C from 50 to 650 °C, with rate constants from plane-wave DFT: rev-vdW-DF2's structures and vibrations, and each functional's single points. Doses are 10 Pa of the precursor for 2 s and 100 Pa of each co-reactant for 10 s. optB88-vdW is close kin to rev-vdW-DF2, and RPBE has no dispersion, which can give a molecule a false barrier to landing. The model has only the film's own surface and buries free carbon only where a quantity says so, so it can miss the decomposition that ends a real window. It assumes that by-products never return, so that an uphill cycle can run, that a dose of Si or B limits itself, and that just one layer of a compound film can react in a cycle, and mixes freely. It also assumes that H and a co-reactant's own species don't crowd the precursor's, though in DFT's layers they do. Many windows rest on that, so a note gives rev-vdW-DF2's value with shared crowding where it differs. Each cycle has its own list of steps, whose choice can change a carbon-bearing precursor's growth hundreds of times, and decide whether there is any. A full layer can jam, since a step's products need their whole size in it, which can give a false lack of growth. Growth can be very sensitive to those sizes: making one residue 7% smaller cut one cycle's a hundredfold, and giving fragments that differ only in H their own sizes, in place of one, moved some onsets by over 200 K, in several functionals alike. Growth counts as the film's where it's near its composition, the precursor doesn't go on depositing with its residues, and no one foreign solid stays favoured, with over one atom a nm² of its foreign elements on the face, through all the doses (in unlimited growth, the precursor's) of the last cycle, or of most of the last ones where they swing. One usually is after some dose, so a real film may be impure. Growth doesn't count as self-limited where a longer dose of the precursor, or of a co-reactant with Al or Zn, was found to raise the deposit steeply, to several layers. All four functionals put every checked deposition from a halide, a carbonyl or RuO4 too far uphill, by about half of its enthalpy's mean size, so a lack of growth, or etching, may be false even where they agree. This model missed our pass mark against published processes (70% of each outcome right, and temperatures within 50 K, better than guessing their median and 75% in order). So did an earlier version, whose cases guided its changes. It ran at its own doses, on flat faces, and is fitted to no case, but wasn't built blind to any. Growth counted, self-limited or not, at any temperature that the paper tried, unless one foreign solid stayed favoured. The figures are rev-vdW-DF2's. Its new cases are too few for a pass. Of 6 processes that grew the metal, it grew it in 3, but all of those are just old cases with one more dose. In 6 that grew an oxide or a nitride, it grew no metal, but nothing else either. For 7 precursors, its temperatures of decomposition were a mean 219 K from the published ones (42% of the absolute temperature; +162 K with its sign), or 120 K (23%; +40 K) if their carbon can become graphite, against 85 K for guessing their median. Many of the published ones are only upper bounds, and one is disputed. On the old cases, which are no test of the changes, it grew the metal in 19 of the 24 that did (RPBE in 4, and rev-vdW-DF2 in 2 if every adsorbate crowds every other), and wrongly in 3 of the 11 that didn't. It was off by 78 K (16%; +58 K) in 18 lowest reported temperatures of growth, against 47 K for guessing, and by 267 K (50%; +255 K) in 8 of decomposition, or 126 K (24%; +37 K) with graphite, against 86 K. Temperatures outside 50 to 650 °C count as those ends, and without graphite 9 of the 15 precursors didn't decompose below 650 °C. Most of the processes that grew the metal burn the ligands of Ru, Rh or Ir, and none confirms the model's growth from a chloride, or of a silicide or an aluminide. The model also missed our pass mark on published processes for Co, Cu, Ni, Pt, W and four nitrides, with no silicide or aluminide among them. They were listed beforehand, but the model was then changed after runs on closely related cycles, and a few weren't calculated. In rev-vdW-DF2 it grew the metal in 13 of 15 that did (7 if every adsorbate crowds every other, and 4 in RPBE), though two of those were only a Cu precursor's own decomposition. The count stayed at 13 until more of nitrogen's steps were added, which made it 14, but that came after these results had been seen, so the gain is no test. It grew the metal in just 2 of 12 more that had been set aside as poorer tests. It grew a conducting nitride in 2 of 10 that did, and only from 450 °C. Of 28 that gave an oxide, another nitride or nothing, it wrongly grew the conductor in 11 (4 with that crowding), and nothing in 14. With O₂ or O₃ as the only co-reactant, all 12 processes of Co, Cu, Ni and W really gave oxides, but it gave the metal in 7. It was off by a mean 122 K (23% of the absolute temperature; +89 K with its sign) in 11 lowest reported temperatures of growth, most of all on the nitrides, against 79 K for guessing their median. In 11 temperatures of decomposition, many only bounds and none on Cu or Ni, it was off by 264 K (51%; +264 K), or 135 K (26%; +84 K) with graphite, against 66 K. Those figures count as 650 °C the 2 that didn't grow below that, and the 7 that didn't decompose (1 with graphite)."], "members": [{"member": "Ir(100)", "note": "None up to 923 K in RPBE. Perhaps lower in rev-vdW-DF2, r²SCAN+rVV10 and optB88-vdW. The precursor's carbon has no sink in the model's main runs, so any that stays shuts the face, and limits the growth by assumption. A lack of deposition by the precursor alone, or a window's upper end, is therefore no sign that it's stable. In the other limit, if its carbon can also become graphite with no barrier, which may be too easy, the precursor alone first goes on depositing at 250 °C in rev-vdW-DF2. Only bare C atoms and chains become graphite, so any other fragments can jam the face, and delay that by over 100 K. Near or below the simulated amounts of C*, DFT's layers rebuild the face or react, so their saturation is unsure, and a real face may go on reacting.", "rev-vdW-DF2": 323.0, "r²SCAN+rVV10": 323.0, "optB88-vdW": 323.0}, {"member": "Ir(111)", "note": "None up to 923 K in RPBE. Perhaps lower in rev-vdW-DF2, r²SCAN+rVV10 and optB88-vdW. The precursor's carbon has no sink in the model's main runs, so any that stays shuts the face, and limits the growth by assumption. A lack of deposition by the precursor alone, or a window's upper end, is therefore no sign that it's stable. In the other limit, if its carbon can also become graphite with no barrier, which may be too easy, the precursor alone first goes on depositing at 225 °C in rev-vdW-DF2. Only bare C atoms and chains become graphite, so any other fragments can jam the face, and delay that by over 100 K.", "rev-vdW-DF2": 323.0, "r²SCAN+rVV10": 323.0, "optB88-vdW": 323.0}, {"member": "Ir(211)", "note": "None up to 923 K in RPBE. Perhaps lower in rev-vdW-DF2, r²SCAN+rVV10 and optB88-vdW. In the model all sites are alike, and each fragment and top has the best place that was found, so on this face every site can act as the step's edge, and the terraces have no paths of their own. The precursor's carbon has no sink in the model's main runs, so any that stays shuts the face, and limits the growth by assumption. A lack of deposition by the precursor alone, or a window's upper end, is therefore no sign that it's stable. In the other limit, if its carbon can also become graphite with no barrier, which may be too easy, the precursor alone first goes on depositing at 250 °C in rev-vdW-DF2. Only bare C atoms and chains become graphite, so any other fragments can jam the face, and delay that by over 100 K.", "rev-vdW-DF2": 323.0, "r²SCAN+rVV10": 323.0, "optB88-vdW": 323.0}], "agreement": {"margin": 25.0, "all methods": {"on_each_member's_sign": {"agree": 3, "disagree": 0}, "on_each_pair's_order": {"agree": 0, "disagree": 0, "too_close_to_tell": 3}}, "r²SCAN+rVV10 against rev-vdW-DF2": {"on_each_member's_sign": {"agree": 3, "disagree": 0}, "on_each_pair's_order": {"agree": 0, "disagree": 0, "too_close_to_tell": 3}, "mean_difference": 0.0, "mean_absolute_difference_as_percent_of_the_mean_size": 0.0, "mean_absolute_difference_in_changes_between_members_as_percent_of_their_mean_size": null}, "optB88-vdW against rev-vdW-DF2": {"on_each_member's_sign": {"agree": 3, "disagree": 0}, "on_each_pair's_order": {"agree": 0, "disagree": 0, "too_close_to_tell": 3}, "mean_difference": 0.0, "mean_absolute_difference_as_percent_of_the_mean_size": 0.0, "mean_absolute_difference_in_changes_between_members_as_percent_of_their_mean_size": null}}}, {"quantity": "the lowest temperature at which the precursor by itself goes on depositing if its carbon can also become graphite with no barrier, in K", "methods_and_checks": ["Our own mean-field simulations of thermal ALD on one face of the film, every 25 °C from 50 to 650 °C, with rate constants from plane-wave DFT: rev-vdW-DF2's structures and vibrations, and each functional's single points. Doses are 10 Pa of the precursor for 2 s and 100 Pa of each co-reactant for 10 s. optB88-vdW is close kin to rev-vdW-DF2, and RPBE has no dispersion, which can give a molecule a false barrier to landing. The model has only the film's own surface and buries free carbon only where a quantity says so, so it can miss the decomposition that ends a real window. It assumes that by-products never return, so that an uphill cycle can run, that a dose of Si or B limits itself, and that just one layer of a compound film can react in a cycle, and mixes freely. It also assumes that H and a co-reactant's own species don't crowd the precursor's, though in DFT's layers they do. Many windows rest on that, so a note gives rev-vdW-DF2's value with shared crowding where it differs. Each cycle has its own list of steps, whose choice can change a carbon-bearing precursor's growth hundreds of times, and decide whether there is any. A full layer can jam, since a step's products need their whole size in it, which can give a false lack of growth. Growth can be very sensitive to those sizes: making one residue 7% smaller cut one cycle's a hundredfold, and giving fragments that differ only in H their own sizes, in place of one, moved some onsets by over 200 K, in several functionals alike. Growth counts as the film's where it's near its composition, the precursor doesn't go on depositing with its residues, and no one foreign solid stays favoured, with over one atom a nm² of its foreign elements on the face, through all the doses (in unlimited growth, the precursor's) of the last cycle, or of most of the last ones where they swing. One usually is after some dose, so a real film may be impure. Growth doesn't count as self-limited where a longer dose of the precursor, or of a co-reactant with Al or Zn, was found to raise the deposit steeply, to several layers. All four functionals put every checked deposition from a halide, a carbonyl or RuO4 too far uphill, by about half of its enthalpy's mean size, so a lack of growth, or etching, may be false even where they agree. This model missed our pass mark against published processes (70% of each outcome right, and temperatures within 50 K, better than guessing their median and 75% in order). So did an earlier version, whose cases guided its changes. It ran at its own doses, on flat faces, and is fitted to no case, but wasn't built blind to any. Growth counted, self-limited or not, at any temperature that the paper tried, unless one foreign solid stayed favoured. The figures are rev-vdW-DF2's. Its new cases are too few for a pass. Of 6 processes that grew the metal, it grew it in 3, but all of those are just old cases with one more dose. In 6 that grew an oxide or a nitride, it grew no metal, but nothing else either. For 7 precursors, its temperatures of decomposition were a mean 219 K from the published ones (42% of the absolute temperature; +162 K with its sign), or 120 K (23%; +40 K) if their carbon can become graphite, against 85 K for guessing their median. Many of the published ones are only upper bounds, and one is disputed. On the old cases, which are no test of the changes, it grew the metal in 19 of the 24 that did (RPBE in 4, and rev-vdW-DF2 in 2 if every adsorbate crowds every other), and wrongly in 3 of the 11 that didn't. It was off by 78 K (16%; +58 K) in 18 lowest reported temperatures of growth, against 47 K for guessing, and by 267 K (50%; +255 K) in 8 of decomposition, or 126 K (24%; +37 K) with graphite, against 86 K. Temperatures outside 50 to 650 °C count as those ends, and without graphite 9 of the 15 precursors didn't decompose below 650 °C. Most of the processes that grew the metal burn the ligands of Ru, Rh or Ir, and none confirms the model's growth from a chloride, or of a silicide or an aluminide. The model also missed our pass mark on published processes for Co, Cu, Ni, Pt, W and four nitrides, with no silicide or aluminide among them. They were listed beforehand, but the model was then changed after runs on closely related cycles, and a few weren't calculated. In rev-vdW-DF2 it grew the metal in 13 of 15 that did (7 if every adsorbate crowds every other, and 4 in RPBE), though two of those were only a Cu precursor's own decomposition. The count stayed at 13 until more of nitrogen's steps were added, which made it 14, but that came after these results had been seen, so the gain is no test. It grew the metal in just 2 of 12 more that had been set aside as poorer tests. It grew a conducting nitride in 2 of 10 that did, and only from 450 °C. Of 28 that gave an oxide, another nitride or nothing, it wrongly grew the conductor in 11 (4 with that crowding), and nothing in 14. With O₂ or O₃ as the only co-reactant, all 12 processes of Co, Cu, Ni and W really gave oxides, but it gave the metal in 7. It was off by a mean 122 K (23% of the absolute temperature; +89 K with its sign) in 11 lowest reported temperatures of growth, most of all on the nitrides, against 79 K for guessing their median. In 11 temperatures of decomposition, many only bounds and none on Cu or Ni, it was off by 264 K (51%; +264 K), or 135 K (26%; +84 K) with graphite, against 66 K. Those figures count as 650 °C the 2 that didn't grow below that, and the 7 that didn't decompose (1 with graphite)."], "members": [{"member": "Ir(100)", "note": "No temperature can be given in RPBE. With shared crowding, 498 K. The precursor's carbon has no sink in the model's main runs, so any that stays shuts the face, and limits the growth by assumption. A lack of deposition by the precursor alone, or a window's upper end, is therefore no sign that it's stable. In the other limit, if its carbon can also become graphite with no barrier, which may be too easy, the precursor alone first goes on depositing at 250 °C in rev-vdW-DF2. Only bare C atoms and chains become graphite, so any other fragments can jam the face, and delay that by over 100 K. Near or below the simulated amounts of C*, DFT's layers rebuild the face or react, so their saturation is unsure, and a real face may go on reacting.", "rev-vdW-DF2": 523.0, "r²SCAN+rVV10": 548.0, "optB88-vdW": 523.0}, {"member": "Ir(111)", "note": "No temperature can be given in RPBE. The precursor's carbon has no sink in the model's main runs, so any that stays shuts the face, and limits the growth by assumption. A lack of deposition by the precursor alone, or a window's upper end, is therefore no sign that it's stable. In the other limit, if its carbon can also become graphite with no barrier, which may be too easy, the precursor alone first goes on depositing at 225 °C in rev-vdW-DF2. Only bare C atoms and chains become graphite, so any other fragments can jam the face, and delay that by over 100 K.", "rev-vdW-DF2": 498.0, "r²SCAN+rVV10": 548.0, "optB88-vdW": 498.0}, {"member": "Ir(211)", "note": "No temperature can be given in RPBE. In the model all sites are alike, and each fragment and top has the best place that was found, so on this face every site can act as the step's edge, and the terraces have no paths of their own. The precursor's carbon has no sink in the model's main runs, so any that stays shuts the face, and limits the growth by assumption. A lack of deposition by the precursor alone, or a window's upper end, is therefore no sign that it's stable. In the other limit, if its carbon can also become graphite with no barrier, which may be too easy, the precursor alone first goes on depositing at 250 °C in rev-vdW-DF2. Only bare C atoms and chains become graphite, so any other fragments can jam the face, and delay that by over 100 K.", "rev-vdW-DF2": 523.0, "r²SCAN+rVV10": 548.0, "optB88-vdW": 498.0}], "agreement": {"margin": 25.0, "all methods": {"on_each_member's_sign": {"agree": 3, "disagree": 0}, "on_each_pair's_order": {"agree": 0, "disagree": 0, "too_close_to_tell": 3}}, "r²SCAN+rVV10 against rev-vdW-DF2": {"on_each_member's_sign": {"agree": 3, "disagree": 0}, "on_each_pair's_order": {"agree": 0, "disagree": 0, "too_close_to_tell": 3}, "mean_difference": 33.3, "mean_absolute_difference_as_percent_of_the_mean_size": 6.5, "mean_absolute_difference_in_changes_between_members_as_percent_of_their_mean_size": null}, "optB88-vdW against rev-vdW-DF2": {"on_each_member's_sign": {"agree": 3, "disagree": 0}, "on_each_pair's_order": {"agree": 0, "disagree": 0, "too_close_to_tell": 3}, "mean_difference": -8.33, "mean_absolute_difference_as_percent_of_the_mean_size": 1.6, "mean_absolute_difference_in_changes_between_members_as_percent_of_their_mean_size": null}}}, {"quantity": "the width of the film's window of self-limited growth up to 400 °C, in K (25 for each temperature in it)", "methods_and_checks": ["Our own mean-field simulations of thermal ALD on one face of the film, every 25 °C from 50 to 650 °C, with rate constants from plane-wave DFT: rev-vdW-DF2's structures and vibrations, and each functional's single points. Doses are 10 Pa of the precursor for 2 s and 100 Pa of each co-reactant for 10 s. optB88-vdW is close kin to rev-vdW-DF2, and RPBE has no dispersion, which can give a molecule a false barrier to landing. The model has only the film's own surface and buries free carbon only where a quantity says so, so it can miss the decomposition that ends a real window. It assumes that by-products never return, so that an uphill cycle can run, that a dose of Si or B limits itself, and that just one layer of a compound film can react in a cycle, and mixes freely. It also assumes that H and a co-reactant's own species don't crowd the precursor's, though in DFT's layers they do. Many windows rest on that, so a note gives rev-vdW-DF2's value with shared crowding where it differs. Each cycle has its own list of steps, whose choice can change a carbon-bearing precursor's growth hundreds of times, and decide whether there is any. A full layer can jam, since a step's products need their whole size in it, which can give a false lack of growth. Growth can be very sensitive to those sizes: making one residue 7% smaller cut one cycle's a hundredfold, and giving fragments that differ only in H their own sizes, in place of one, moved some onsets by over 200 K, in several functionals alike. Growth counts as the film's where it's near its composition, the precursor doesn't go on depositing with its residues, and no one foreign solid stays favoured, with over one atom a nm² of its foreign elements on the face, through all the doses (in unlimited growth, the precursor's) of the last cycle, or of most of the last ones where they swing. One usually is after some dose, so a real film may be impure. Growth doesn't count as self-limited where a longer dose of the precursor, or of a co-reactant with Al or Zn, was found to raise the deposit steeply, to several layers. All four functionals put every checked deposition from a halide, a carbonyl or RuO4 too far uphill, by about half of its enthalpy's mean size, so a lack of growth, or etching, may be false even where they agree. This model missed our pass mark against published processes (70% of each outcome right, and temperatures within 50 K, better than guessing their median and 75% in order). So did an earlier version, whose cases guided its changes. It ran at its own doses, on flat faces, and is fitted to no case, but wasn't built blind to any. Growth counted, self-limited or not, at any temperature that the paper tried, unless one foreign solid stayed favoured. The figures are rev-vdW-DF2's. Its new cases are too few for a pass. Of 6 processes that grew the metal, it grew it in 3, but all of those are just old cases with one more dose. In 6 that grew an oxide or a nitride, it grew no metal, but nothing else either. For 7 precursors, its temperatures of decomposition were a mean 219 K from the published ones (42% of the absolute temperature; +162 K with its sign), or 120 K (23%; +40 K) if their carbon can become graphite, against 85 K for guessing their median. Many of the published ones are only upper bounds, and one is disputed. On the old cases, which are no test of the changes, it grew the metal in 19 of the 24 that did (RPBE in 4, and rev-vdW-DF2 in 2 if every adsorbate crowds every other), and wrongly in 3 of the 11 that didn't. It was off by 78 K (16%; +58 K) in 18 lowest reported temperatures of growth, against 47 K for guessing, and by 267 K (50%; +255 K) in 8 of decomposition, or 126 K (24%; +37 K) with graphite, against 86 K. Temperatures outside 50 to 650 °C count as those ends, and without graphite 9 of the 15 precursors didn't decompose below 650 °C. Most of the processes that grew the metal burn the ligands of Ru, Rh or Ir, and none confirms the model's growth from a chloride, or of a silicide or an aluminide. The model also missed our pass mark on published processes for Co, Cu, Ni, Pt, W and four nitrides, with no silicide or aluminide among them. They were listed beforehand, but the model was then changed after runs on closely related cycles, and a few weren't calculated. In rev-vdW-DF2 it grew the metal in 13 of 15 that did (7 if every adsorbate crowds every other, and 4 in RPBE), though two of those were only a Cu precursor's own decomposition. The count stayed at 13 until more of nitrogen's steps were added, which made it 14, but that came after these results had been seen, so the gain is no test. It grew the metal in just 2 of 12 more that had been set aside as poorer tests. It grew a conducting nitride in 2 of 10 that did, and only from 450 °C. Of 28 that gave an oxide, another nitride or nothing, it wrongly grew the conductor in 11 (4 with that crowding), and nothing in 14. With O₂ or O₃ as the only co-reactant, all 12 processes of Co, Cu, Ni and W really gave oxides, but it gave the metal in 7. It was off by a mean 122 K (23% of the absolute temperature; +89 K with its sign) in 11 lowest reported temperatures of growth, most of all on the nitrides, against 79 K for guessing their median. In 11 temperatures of decomposition, many only bounds and none on Cu or Ni, it was off by 264 K (51%; +264 K), or 135 K (26%; +84 K) with graphite, against 66 K. Those figures count as 650 °C the 2 that didn't grow below that, and the 7 that didn't decompose (1 with graphite)."], "members": [{"member": "Ir(100)", "note": "With shared crowding, 0 K. The precursor's own deposition leaves 175 K of rev-vdW-DF2's window if its carbon can also become graphite with no barrier. At 225 °C rev-vdW-DF2 favours solid C after Ir(acac)3, by 0.59 eV an atom; and IrO2 after O2, by 0.49 eV an atom. The model keeps such atoms on top, for another dose to remove, so a real film may be less pure, or that solid. The precursor's carbon has no sink in the model's main runs, so any that stays shuts the face, and limits the growth by assumption. A lack of deposition by the precursor alone, or a window's upper end, is therefore no sign that it's stable. In the other limit, if its carbon can also become graphite with no barrier, which may be too easy, the precursor alone first goes on depositing at 250 °C in rev-vdW-DF2. Only bare C atoms and chains become graphite, so any other fragments can jam the face, and delay that by over 100 K. IrO2 or IrO3 leaves as fast as its vapour pressure in the model allows at 325 to 650 °C in rev-vdW-DF2; 500 to 650 °C in r²SCAN+rVV10; 350 to 650 °C in optB88-vdW. That rate is an upper bound, and the pressure can be several powers of ten off, so any etching, onset or end of growth there is unsure. Up to 400 °C the film is etched as IrO3 in only some functionals (375 to 400 °C in rev-vdW-DF2; 400 °C in optB88-vdW; 50 to 400 °C in RPBE), so that may be their error. At 50 °C that gas's vapour pressure is about 1e-21 Pa in rev-vdW-DF2, 1e-30 Pa in r²SCAN+rVV10, 1e-22 Pa in optB88-vdW and 1e2 Pa in RPBE. Near or below the simulated amounts of C*, DFT's layers rebuild the face or react, so their saturation is unsure, and a real face may go on reacting.", "rev-vdW-DF2": 300.0, "r²SCAN+rVV10": 300.0, "optB88-vdW": 325.0, "RPBE": 0.0}, {"member": "Ir(111)", "note": "With shared crowding, 0 K. The precursor's own deposition leaves 50 K of rev-vdW-DF2's window if its carbon can also become graphite with no barrier. At 275 °C rev-vdW-DF2 favours solid C after Ir(acac)3, by 0.81 eV an atom; and IrO2 after O2, by 0.44 eV an atom. The model keeps such atoms on top, for another dose to remove, so a real film may be less pure, or that solid. The precursor's carbon has no sink in the model's main runs, so any that stays shuts the face, and limits the growth by assumption. A lack of deposition by the precursor alone, or a window's upper end, is therefore no sign that it's stable. In the other limit, if its carbon can also become graphite with no barrier, which may be too easy, the precursor alone first goes on depositing at 225 °C in rev-vdW-DF2. Only bare C atoms and chains become graphite, so any other fragments can jam the face, and delay that by over 100 K. IrO2 or IrO3 leaves as fast as its vapour pressure in the model allows at 325 to 650 °C in rev-vdW-DF2; 500 to 650 °C in r²SCAN+rVV10; 325 to 650 °C in optB88-vdW. That rate is an upper bound, and the pressure can be several powers of ten off, so any etching, onset or end of growth there is unsure. Up to 400 °C the film is etched as IrO3 in only some functionals (375 to 400 °C in rev-vdW-DF2; 400 °C in optB88-vdW; 50 to 400 °C in RPBE), so that may be their error. At 50 °C that gas's vapour pressure is about 1e-21 Pa in rev-vdW-DF2, 1e-30 Pa in r²SCAN+rVV10, 1e-22 Pa in optB88-vdW and 1e2 Pa in RPBE.", "rev-vdW-DF2": 150.0, "r²SCAN+rVV10": 175.0, "optB88-vdW": 125.0, "RPBE": 0.0}, {"member": "Ir(211)", "note": "With shared crowding, 0 K. The precursor's own deposition leaves 50 K of rev-vdW-DF2's window if its carbon can also become graphite with no barrier. At 275 °C rev-vdW-DF2 favours solid C after Ir(acac)3, by 0.66 eV an atom; and IrO2 after O2, by 0.44 eV an atom. The model keeps such atoms on top, for another dose to remove, so a real film may be less pure, or that solid. In the model all sites are alike, and each fragment and top has the best place that was found, so on this face every site can act as the step's edge, and the terraces have no paths of their own. The precursor's carbon has no sink in the model's main runs, so any that stays shuts the face, and limits the growth by assumption. A lack of deposition by the precursor alone, or a window's upper end, is therefore no sign that it's stable. In the other limit, if its carbon can also become graphite with no barrier, which may be too easy, the precursor alone first goes on depositing at 250 °C in rev-vdW-DF2. Only bare C atoms and chains become graphite, so any other fragments can jam the face, and delay that by over 100 K. IrO2 or IrO3 leaves as fast as its vapour pressure in the model allows at 325 to 650 °C in rev-vdW-DF2; 500 to 650 °C in r²SCAN+rVV10; 325 to 650 °C in optB88-vdW. That rate is an upper bound, and the pressure can be several powers of ten off, so any etching, onset or end of growth there is unsure. Up to 400 °C the film is etched as IrO3 in only some functionals (375 to 400 °C in rev-vdW-DF2; 400 °C in optB88-vdW; 100 to 400 °C in RPBE), so that may be their error. At 100 °C that gas's vapour pressure is about 1e-16 Pa in rev-vdW-DF2, 1e-25 Pa in r²SCAN+rVV10, 1e-17 Pa in optB88-vdW and 1e3 Pa in RPBE. In rev-vdW-DF2 at 125 to 475 °C the cycles leave over 1.5 units of adsorbed oxide on each nm². It's crowded by its footprint, a rough rule on which the growth can depend strongly.", "rev-vdW-DF2": 175.0, "r²SCAN+rVV10": 225.0, "optB88-vdW": 175.0, "RPBE": 0.0}], "agreement": {"margin": 25.0, "all methods but RPBE": {"on_each_member's_sign": {"agree": 3, "disagree": 0}, "on_each_pair's_order": {"agree": 2, "disagree": 0, "too_close_to_tell": 1}}, "all methods": {"on_each_member's_sign": {"agree": 0, "disagree": 0, "too_close_to_tell": 3}, "on_each_pair's_order": {"agree": 0, "disagree": 0, "too_close_to_tell": 3}}, "r²SCAN+rVV10 against rev-vdW-DF2": {"on_each_member's_sign": {"agree": 3, "disagree": 0}, "on_each_pair's_order": {"agree": 2, "disagree": 0, "too_close_to_tell": 1}, "mean_difference": 25.0, "mean_absolute_difference_as_percent_of_the_mean_size": 12.0, "mean_absolute_difference_in_changes_between_members_as_percent_of_their_mean_size": 33.3}, "optB88-vdW against rev-vdW-DF2": {"on_each_member's_sign": {"agree": 3, "disagree": 0}, "on_each_pair's_order": {"agree": 2, "disagree": 0, "too_close_to_tell": 1}, "mean_difference": 0.0, "mean_absolute_difference_as_percent_of_the_mean_size": 8.0, "mean_absolute_difference_in_changes_between_members_as_percent_of_their_mean_size": 33.3}, "RPBE against rev-vdW-DF2": {"on_each_member's_sign": {"agree": 0, "disagree": 0, "too_close_to_tell": 3}, "on_each_pair's_order": {"agree": 0, "disagree": 0, "too_close_to_tell": 3}, "mean_difference": -208.0, "mean_absolute_difference_as_percent_of_the_mean_size": 100.0, "mean_absolute_difference_in_changes_between_members_as_percent_of_their_mean_size": 100.0}}}]}